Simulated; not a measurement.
{"material": "amorphous Ge₁₆Sb₁₂Ga₁₁Se₆₁", "family": "chalcogenide glasses", "design": {"Ge": 16, "As": 0, "Sb": 12, "Si": 0, "Ga": 11, "chalcogens": {"Se": 100}}, "nominal_atomic_percent": {"Ge": 16, "Sb": 12, "Ga": 11, "Se": 61.0}, "method": "One small cell of this glass, which a learned potential quenched from the melt. r²SCAN-D3 in the DFT code relaxed the atoms without spin, in a cell whose volume the potential had set, and HSE06 was run on the result. A gap lies between a cell's highest filled and lowest empty levels at Γ. The gap without tail states leaves about four orbitals per hundred atoms out of each band. The formation energy is from the elements' crystals, with no correction. The quench is many orders of magnitude faster than any real melt's, and the glass has no hydrogen or pores, so a deposited film may be denser or lighter. This composition may crystallise or unmix when it is really melted. In tests r²SCAN-D3 lowered the potential's resting cells by 20 to 75 meV/atom, so the potential's structures are approximate.", "check_against_measurements": "None of these values has been checked against measurements.", "atoms_in_the_cell": {"Ga": 8, "Ge": 12, "Sb": 10, "Se": 47}, "shows_crystalline_order": false, "formation_energy_ev_per_atom": -0.304, "r2scan_gap_ev": 0.905, "r2scan_gap_without_tail_states_ev": 1.672, "hse06_gap_ev": 1.284, "hse06_gap_without_tail_states_ev": 2.163, "relaxation": {"converged": true, "steps": 9, "energy_change_ev": -1.047, "largest_force_left_ev_per_angstrom": 0.04}, "structure_from_the_learned_potential": {"cubic_cell_side_angstrom": 13.126, "positions_angstrom": {"Ga": [[12.588, 8.514, 6.404], [11.393, 5.843, 11.161], [7.749, 10.771, 1.427], [12.302, 9.004, 9.895], [3.218, 1.37, 0.408], [0.46, 5.13, 4.784], [0.842, 6.045, 8.563], [12.096, 12.119, 7.879]], "Ge": [[9.622, 13.033, 12.891], [5.862, 8.08, 9.369], [4.941, 1.372, 5.763], [7.887, 3.285, 6.034], [3.357, 13.028, 10.856], [9.925, 2.992, 0.066], [7.624, 4.037, 2.885], [8.429, 0.412, 7.73], [5.794, 8.034, 2.78], [2.945, 8.971, 4.08], [10.872, 2.92, 3.833], [4.37, 11.637, 2.742]], "Sb": [[1.101, 0.893, 5.303], [11.76, 11.018, 4.203], [0.048, 2.993, 10.111], [0.433, 3.777, 1.366], [3.285, 10.593, 8.583], [7.357, 6.277, 11.808], [3.841, 5.667, 10.594], [9.048, 11.42, 10.814], [4.032, 4.67, 3.198], [12.057, 8.054, 2.003]], "Se": [[2.127, 3.957, 8.846], [11.763, 5.118, 8.827], [1.316, 7.879, 9.98], [6.475, 12.572, 2.439], [9.852, 11.766, 7.05], [5.489, 2.544, 3.285], [4.127, 9.446, 1.649], [11.051, 8.378, 4.478], [12.38, 1.098, 3.43], [11.534, 1.339, 12.648], [12.525, 11.402, 10.13], [5.853, 10.194, 8.378], [8.756, 1.842, 4.213], [5.862, 5.961, 1.579], [0.356, 10.173, 2.409], [4.998, 7.904, 11.651], [4.858, 7.542, 4.896], [7.961, 8.859, 2.894], [10.945, 8.443, 8.041], [5.996, 4.279, 10.893], [0.843, 6.198, 2.567], [5.757, 3.25, 7.066], [10.041, 11.564, 1.548], [3.458, 0.073, 8.49], [1.299, 6.934, 6.308], [7.899, 5.363, 4.964], [12.754, 1.293, 7.436], [7.524, 0.196, 9.902], [4.509, 6.552, 8.229], [7.201, 10.302, 12.247], [0.346, 4.9, 12.082], [1.452, 0.953, 11.804], [2.086, 3.351, 5.035], [3.94, 11.059, 4.992], [10.511, 4.445, 1.891], [11.436, 4.434, 5.521], [2.543, 13.065, 2.202], [6.836, 12.902, 6.07], [3.084, 3.789, 0.817], [5.089, 0.794, 12.162], [3.195, 10.7, 11.165], [9.365, 2.627, 7.734], [9.483, 4.338, 11.285], [11.044, 8.09, 11.78], [8.076, 7.313, 9.514], [8.044, 1.624, 0.359], [0.442, 10.753, 6.292]]}}, "structure_relaxed_by_dft": {"cubic_cell_side_angstrom": 13.126, "positions_angstrom": {"Ga": [[12.522, 8.583, 6.445], [11.53, 5.907, 11.276], [7.639, 10.661, 1.361], [12.481, 9.076, 9.966], [3.264, 1.243, 0.341], [0.467, 5.194, 4.812], [1.011, 6.101, 8.557], [12.1, 12.079, 7.904]], "Ge": [[9.625, 12.983, 12.949], [5.889, 7.975, 9.328], [4.898, 1.321, 5.759], [7.793, 3.45, 6.08], [3.463, 13.036, 10.73], [9.976, 2.975, 0.095], [7.566, 3.957, 2.84], [8.433, 0.458, 7.647], [5.643, 7.961, 2.824], [2.77, 8.952, 4.124], [10.82, 2.991, 3.928], [4.341, 11.612, 2.808]], "Sb": [[1.054, 1.043, 5.414], [11.553, 10.99, 4.128], [0.066, 2.99, 9.9], [0.496, 3.807, 1.315], [3.314, 10.535, 8.487], [7.487, 6.426, 11.917], [4.016, 5.493, 10.843], [8.955, 11.442, 10.828], [4.016, 4.638, 3.093], [11.846, 7.99, 1.986]], "Se": [[2.145, 3.955, 8.738], [11.88, 5.26, 8.935], [1.529, 7.983, 9.889], [6.441, 12.481, 2.386], [9.859, 11.739, 7.095], [5.476, 2.515, 3.281], [3.972, 9.423, 1.749], [10.927, 8.374, 4.572], [12.304, 1.157, 3.516], [11.552, 1.3, 12.689], [12.724, 11.465, 10.091], [5.904, 10.046, 8.284], [8.677, 1.962, 4.228], [5.661, 5.995, 1.501], [0.127, 10.107, 2.237], [5.101, 7.837, 11.628], [4.652, 7.38, 4.847], [7.813, 8.758, 2.809], [10.996, 8.439, 8.179], [6.25, 4.237, 11.289], [0.85, 6.188, 2.544], [5.65, 3.258, 7.007], [9.964, 11.328, 1.499], [3.547, 0.05, 8.364], [1.246, 7.001, 6.256], [7.892, 5.444, 4.874], [12.607, 1.337, 7.462], [7.685, 0.363, 9.898], [4.497, 6.32, 8.399], [7.029, 10.382, 12.188], [0.463, 4.88, 12.059], [1.577, 0.981, 11.697], [2.058, 3.419, 5.057], [3.881, 11.02, 5.019], [10.67, 4.401, 1.904], [11.397, 4.677, 5.451], [2.55, 13.028, 2.188], [6.855, 12.953, 5.999], [3.117, 3.685, 0.742], [5.153, 0.765, 12.111], [3.194, 10.718, 11.058], [9.309, 2.715, 7.728], [9.608, 4.411, 11.376], [11.324, 8.162, 11.972], [8.121, 7.252, 9.52], [8.126, 1.641, 0.571], [0.322, 10.857, 6.138]]}}, "run_times": ["a learned potential's quench at 0.5 K/ps in LAMMPS, 4 melts to a run, 4 runs (400 atoms): 5,411 to 7,673 s each on 4 vCPUs (AMD EPYC).", "a learned potential's quench of 6 small cells in LAMMPS (80 atoms): 299 s on 4 vCPUs (AMD EPYC).", "r²SCAN-D3 relaxation, 6 runs (77 to 80 atoms): 131 to 530 s each on 16 vCPUs (AMD EPYC).", "r²SCAN-D3 single point, 6 runs (77 to 80 atoms): 8 to 16 s each on 16 vCPUs (AMD EPYC, Intel Xeon).", "HSE06 single point, 6 runs (77 to 80 atoms): 27 to 92 s each on 16 vCPUs (AMD EPYC, Intel Xeon)."]}